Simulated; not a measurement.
{"material": "F-43m BAs(110) on P2₁/c La₂SiO₅(010)", "family": "junctions of semiconductors and insulators", "design": {"substrate": "La2SiO5", "film": "BAs", "fit": 1}, "method": "One abrupt interface between two stoichiometric slabs in vacuum, at 0 K, with the film strained to the substrate. Indices are on the axes of each space group's standard setting. Each crystal was relaxed beforehand in r²SCAN+rVV10 in VASP. The learned potential PET-MAD ranked its faces and endings, and with D3 chose the arrangement, and but for magnetic metals and some other magnets set the film's thinning and inner displacements and each slab's far face, which DFT holds as they are. r²SCAN+rVV10 in our DFT code (PAW, 480 eV, dipole correction) relaxed up to 6 Å on each side of the interface, and the same atoms of each slab alone, for up to three pairs of endings. The values are those of the pair with the highest work of separation less the cost of its two cuts, which is the potential's less what the bare slabs gain in DFT. Band edges are those of the unstrained bulk crystals in HSE06, plus any spin–orbit shift from r²SCAN in VASP, lined up by the atoms' potentials in each slab's middle, and followed to the interface along any field there.", "check_against_measurements": {"summary": "The valence offsets were compared with published measurements on 103 pairs, whatever face was measured, and the conduction offsets on 40, many of them derived from measured gaps. They were 0.91 and 0.93 eV off (root mean square). Half of the valence offsets were within 0.38 eV, but 19 missed by over 1 eV, and the worst by 3.9 eV. Sorted afterwards, those with a face that is said to be made neutral by a partly filled plane, or with a warning of a field, did no better than predicting no change, and those with a gap of over 6 eV were about 1.2 eV off. The work and the dipole are unchecked. About a fifth of the library was added after this comparison: most of its magnets, ordered alloys and semimetals, every crystal of over 24 atoms, and those with Pr, Nd or a noble gas.", "properties": {"valence offset": {"bar": "missed, with a mean error in a change of 0.92 eV, against a bar of 0.35 and 1.76 for predicting no change", "least_change_taken_as_resolved": "0.95 eV"}, "conduction offset": {"bar": "missed, with a mean error in a change of 0.70 eV, against a bar of 0.35 and 1.42 for predicting no change", "least_change_taken_as_resolved": "0.95 eV"}}}, "known_limit": "Our DFT code often warns that a k-mesh, which is shifted off Γ, lacks the crystal's symmetry. For 107 bulk crystals with that warning, the HSE06 gaps were within 0.1 eV of VASP's. Its effect on the slabs is untested.", "warnings": ["Only those faces of La₂SiO₅ that have small cells were tried, so it may have one of lower energy.", "Nothing tests how far the two crystals would react in time, or whether this interface could be grown. Other faces, endings or oxygen contents can give very different values."], "caution": "Some of these results are doubtful; see the notes after them.", "substrate": {"formula": "La2SiO5", "space_group": "P2_1/c", "lattice_lengths_A": [9.279, 7.502, 7.012], "face": "(010)", "cells_in_the_ending": 1, "outer_planes_before_relaxing": "O, La₂O₂ at 0.8 Å, SiO at 1.3 Å, O at 1.6 Å", "on_the_relaxed_bare_face": "each element's outermost atom lies at a depth of 0.0 Å for O, 0.9 Å for La and 1.2 Å for Si", "hse06_gap_eV": 6.24, "r2scan_rvv10_gap_without_spin_orbit_coupling_eV": 5.07, "spin_orbit_coupling_included": true, "bare_ionisation_energy_eV": 6.88, "bare_electron_affinity_eV": 0.64}, "film": {"formula": "BAs", "space_group": "F-43m", "lattice_lengths_A": [4.78, 4.78, 4.78], "face": "(110)", "cells_in_the_ending": 1, "outer_planes_before_relaxing": "BAs, BAs at 1.7 Å", "on_the_relaxed_bare_face": "each element's outermost atom lies at a depth of 0.0 Å for As and 0.6 Å for B", "note": "The lattice lengths are the unstrained crystal's, and the bare levels the strained film's.", "hse06_gap_eV": 1.75, "r2scan_rvv10_gap_without_spin_orbit_coupling_eV": 1.34, "spin_orbit_coupling_included": true, "bare_ionisation_energy_eV": 5.29, "bare_electron_affinity_eV": 3.54}, "fit": "8 cells of BAs(110) on 2 of La₂SiO₅(010), with [001] along [100], in 123.3 Å² and 384 atoms; the film is strained by −1.5% and −3.2% in the plane and +1.0% along its normal", "values": {"valence_offset_eV": 2.41, "conduction_offset_eV": -2.08, "work_of_separation_J_per_m2": 0.58, "shortest_distance_across_A": 1.41, "interface_dipole_eV": 0.83, "alignment": "straddling (type I), with the lower conduction edge in BAs and the higher valence edge in BAs"}, "standard_errors": {}, "definitions": {"valence_offset_eV": "The film's valence edge less the substrate's.", "conduction_offset_eV": "The film's conduction edge less the substrate's.", "work_of_separation_J_per_m2": "The energy to part the interface into two relaxed slabs, with the film still strained.", "shortest_distance_across_A": "The shortest distance between an atom of the substrate and one of the film.", "interface_dipole_eV": "How far joining raises the film's levels against the substrate's, from where a common vacuum level puts them."}, "search": ["the learned potential PET-MAD, with D3's dispersion, relaxed 32 placings, and has a work of separation of 0.68 J/m² for this one", "La₂SiO₅ ends, before relaxing and in one cell of its face, in O, La₂O₂ at 0.8 Å, SiO at 1.3 Å, O at 1.6 Å", "BAs ends, before relaxing and in one cell of its face, in BAs, BAs at 1.7 Å"], "other_endings": [], "bonding": "shortest distance across 1.41 Å (B–O, the film's atom first); contacts within 1.17 times their covalent radii and 0.7 Å of both atoms' shortest: B–O 0.8 per nm² at 1.41 Å, As–La 3.2 per nm² at 3.10–3.67 Å", "structure": {"cell_A": [[-2.962, 8.794, 0.0], [-14.023, 0.0, 0.0], [0.0, 0.0, 56.0]], "symbols": "O La O O La Si O O O O Si La O O La O O La O O La Si O O O O Si La O O La O O La O O La Si O O O O Si La O O La O O La O O La Si O O O O Si La O O La O O La O O La Si O O O O Si La O O La O O La O O La Si O O O O Si La O O La O O La O O La Si O O O O Si La O O La O O La O O La Si O O O O Si La O O La O O La O O La Si O O O O Si La O O La O O La O O La Si O O O O Si La O O La O B As B As B As B As B As B As B As B As B As B As B As B As B As B As B As B As B As B As B As B As B As B As B As B As B As B As B As B As B As B As B As B As B As B As B As B As B As B As B As B As B As B As B As B As B As B As B As B As B As B As B As B As B As B As B As B As B As B As B As B As B As B As B As B As B As B As B As B As B As B As B As B As B As B As B As B As B As B As B As B As B As B As B As B As B As B As B As B As B As B As B As B As B As B As B As B As B As B As B As B As B As B As B As B As B As B As B As B As B As B As B As B As", "substrate_atoms": 160, "positions_from_the_learned_potential_A": [[-7.29, 3.74, 6.54], [-6.09, 5.48, 7.59], [-14.21, 1.08, 7.33], [-5.99, 7.81, 7.34], [-8.11, 8.63, 7.39], [-7.39, 2.65, 7.7], [-8.26, 6.3, 7.77], [-3.75, 5.42, 8.13], [-6.21, 3.13, 8.75], [-1.72, 2.62, 8.7], [-2.46, 6.11, 8.84], [-1.85, 0.14, 9.02], [-4.22, 0.94, 9.14], [-9.67, 7.7, 9.26], [-3.92, 3.39, 9.54], [-2.1, 5.21, 10.14], [-5.68, 5.25, 10.18], [-7.49, 3.4, 10.9], [-6.06, 7.77, 11.04], [-0.67, 1.0, 11.06], [-5.44, 0.08, 11.09], [-5.89, 6.2, 11.46], [-5.29, 2.57, 11.51], [-2.82, 3.19, 11.78], [-7.14, 5.59, 12.32], [-4.66, 6.22, 12.57], [-4.1, 2.63, 12.62], [-4.57, 8.69, 12.97], [-9.31, 7.8, 12.99], [-3.9, 1.05, 13.03], [-2.47, 5.37, 13.19], [-4.34, 3.58, 13.89], [-7.84, 3.58, 13.93], [-5.97, 5.37, 14.63], [-0.39, 1.05, 14.8], [-5.81, 7.8, 14.84], [-8.07, 8.69, 14.85], [-7.6, 2.63, 15.2], [-8.17, 6.22, 15.26], [-3.64, 5.59, 15.51], [-6.34, 3.2, 16.07], [-1.8, 2.58, 16.32], [-2.37, 6.17, 16.37], [-1.9, 0.1, 16.72], [-4.17, 0.99, 16.74], [-9.58, 7.74, 16.78], [-4.0, 3.42, 16.94], [-2.13, 5.21, 17.64], [-5.64, 5.21, 17.68], [-7.51, 3.42, 18.38], [-6.07, 7.74, 18.55], [-0.66, 0.99, 18.59], [-5.41, 0.1, 18.6], [-5.88, 6.17, 18.95], [-5.31, 2.58, 19.01], [-2.83, 3.2, 19.26], [-7.16, 5.61, 19.79], [-4.68, 6.22, 20.06], [-4.09, 2.6, 20.12], [-4.55, 8.71, 20.5], [-9.31, 7.77, 20.53], [-3.9, 1.03, 20.51], [-2.5, 5.35, 20.65], [-4.33, 3.56, 21.37], [-7.87, 3.67, 21.47], [-6.01, 5.38, 22.08], [-14.28, 1.08, 22.27], [-5.75, 7.83, 22.4], [-8.09, 8.73, 22.53], [-7.55, 2.75, 22.77], [-8.21, 6.16, 23.04], [-3.76, 5.55, 22.93], [-6.22, 3.37, 23.48], [-1.83, 2.47, 23.6], [-2.46, 6.07, 23.81], [-1.82, 0.17, 24.17], [-4.0, 1.03, 24.13], [-9.83, 7.86, 24.03], [-3.91, 3.34, 24.3], [-2.25, 4.93, 24.89], [-14.3, 3.74, 6.54], [-13.11, 5.48, 7.59], [-7.19, 1.08, 7.33], [-13.0, 7.81, 7.34], [-15.13, 8.63, 7.39], [-14.4, 2.65, 7.7], [-15.27, 6.3, 7.77], [-10.76, 5.42, 8.13], [-13.22, 3.13, 8.75], [-8.73, 2.62, 8.7], [-9.47, 6.11, 8.84], [-8.86, 0.14, 9.02], [-11.23, 0.94, 9.14], [-2.66, 7.7, 9.26], [-10.93, 3.39, 9.54], [-9.12, 5.21, 10.14], [-12.69, 5.25, 10.18], [-14.5, 3.4, 10.9], [-13.08, 7.77, 11.04], [-7.68, 1.0, 11.06], [-12.45, 0.08, 11.09], [-12.9, 6.2, 11.46], [-12.31, 2.57, 11.51], [-9.83, 3.19, 11.78], [-14.15, 5.59, 12.32], [-11.68, 6.22, 12.57], [-11.11, 2.63, 12.62], [-11.58, 8.69, 12.97], [-16.33, 7.8, 12.99], [-10.91, 1.05, 13.03], [-9.48, 5.37, 13.19], [-11.35, 3.58, 13.89], [-14.85, 3.58, 13.93], [-12.98, 5.37, 14.63], [-7.41, 1.05, 14.8], [-12.82, 7.8, 14.84], [-15.08, 8.69, 14.85], [-14.61, 2.63, 15.2], [-15.18, 6.22, 15.26], [-10.65, 5.59, 15.51], [-13.35, 3.2, 16.07], [-8.82, 2.58, 16.32], [-9.38, 6.17, 16.37], [-8.91, 0.1, 16.72], [-11.18, 0.99, 16.74], [-16.59, 7.74, 16.78], [-11.01, 3.42, 16.94], [-9.14, 5.21, 17.64], [-12.65, 5.21, 17.68], [-14.52, 3.42, 18.38], [-13.09, 7.74, 18.55], [-7.67, 0.99, 18.59], [-12.42, 0.1, 18.6], [-12.89, 6.17, 18.95], [-12.32, 2.58, 19.01], [-9.84, 3.2, 19.26], [-14.17, 5.61, 19.79], [-11.67, 6.2, 20.06], [-11.1, 2.6, 20.12], [-11.54, 8.71, 20.51], [-16.35, 7.77, 20.45], [-10.91, 1.04, 20.54], [-9.47, 5.38, 20.78], [-11.3, 3.57, 21.39], [-14.81, 3.54, 21.3], [-13.05, 5.37, 22.04], [-7.37, 1.18, 22.29], [-12.75, 7.78, 22.37], [-15.14, 8.58, 22.44], [-14.57, 2.66, 22.64], [-15.25, 6.14, 22.68], [-10.71, 5.48, 23.19], [-13.32, 3.37, 23.42], [-8.81, 2.64, 23.81], [-9.53, 6.28, 24.01], [-8.89, 0.22, 24.13], [-11.08, 0.95, 24.09], [-2.71, 7.64, 24.18], [-11.09, 3.17, 24.1], [-9.51, 5.74, 25.54], [-2.28, 0.1, 48.9], [-3.35, 8.5, 49.46], [-1.56, 3.12, 47.58], [-2.75, 1.47, 47.55], [-2.39, 0.37, 45.83], [-3.4, 8.61, 45.85], [-3.04, 7.52, 44.14], [-2.75, 1.47, 44.14], [-2.39, 0.38, 42.43], [-3.4, 8.61, 42.43], [-3.04, 7.52, 40.73], [-2.75, 1.47, 40.73], [-2.39, 0.38, 39.02], [-3.4, 8.61, 39.02], [-1.56, 3.13, 37.31], [-2.75, 1.47, 37.31], [-2.39, 0.38, 35.61], [-3.4, 8.61, 35.61], [-3.04, 7.52, 33.9], [-2.75, 1.47, 33.9], [-2.39, 0.38, 32.19], [-3.4, 8.61, 32.19], [-3.04, 7.52, 30.51], [-2.74, 1.46, 30.5], [-2.38, 0.35, 28.8], [-3.4, 8.6, 28.77], [-2.92, 7.23, 27.39], [-2.72, 1.4, 26.99], [-3.76, 4.5, 48.9], [-1.87, 4.11, 49.46], [-3.04, 7.51, 47.58], [-4.23, 5.87, 47.55], [-3.87, 4.77, 45.83], [-1.92, 4.21, 45.85], [-1.56, 3.13, 44.14], [-4.23, 5.86, 44.14], [-3.87, 4.77, 42.43], [-1.92, 4.21, 42.43], [-1.56, 3.13, 40.73], [-4.23, 5.86, 40.73], [-3.87, 4.77, 39.02], [-1.92, 4.21, 39.02], [-3.04, 7.52, 37.31], [-4.23, 5.86, 37.31], [-3.87, 4.77, 35.61], [-1.92, 4.21, 35.61], [-1.56, 3.13, 33.9], [-4.23, 5.86, 33.9], [-3.87, 4.77, 32.19], [-1.92, 4.21, 32.19], [-1.57, 3.13, 30.5], [-4.23, 5.87, 30.49], [-3.87, 4.77, 28.77], [-1.92, 4.24, 28.78], [-1.46, 2.9, 27.41], [-4.22, 5.76, 26.91], [-6.9, 3.4, 48.9], [-5.01, 3.01, 49.46], [-6.18, 6.42, 47.58], [-7.37, 4.77, 47.55], [-7.0, 3.67, 45.83], [-5.05, 3.11, 45.85], [-4.7, 2.03, 44.14], [-7.36, 4.76, 44.14], [-7.0, 3.68, 42.43], [-5.06, 3.11, 42.43], [-4.7, 2.03, 40.73], [-7.36, 4.76, 40.73], [-7.0, 3.68, 39.02], [-5.06, 3.11, 39.02], [-6.18, 6.42, 37.31], [-7.36, 4.76, 37.31], [-7.0, 3.68, 35.61], [-5.06, 3.11, 35.61], [-4.7, 2.03, 33.9], [-7.36, 4.76, 33.9], [-7.0, 3.68, 32.19], [-5.06, 3.11, 32.19], [-4.69, 2.01, 30.52], [-7.36, 4.77, 30.49], [-7.0, 3.69, 28.77], [-5.07, 3.12, 28.82], [-4.63, 1.76, 27.45], [-7.23, 4.6, 26.9], [-8.38, 7.8, 48.9], [-6.49, 7.41, 49.46], [-4.7, 2.02, 47.58], [-5.88, 0.37, 47.55], [-8.48, 8.07, 45.83], [-6.53, 7.51, 45.85], [-6.18, 6.42, 44.14], [-5.88, 0.37, 44.14], [-8.49, 8.07, 42.43], [-6.54, 7.51, 42.43], [-6.18, 6.42, 40.73], [-5.88, 0.37, 40.73], [-8.49, 8.07, 39.02], [-6.54, 7.51, 39.02], [-4.7, 2.03, 37.31], [-5.88, 0.37, 37.31], [-8.49, 8.07, 35.61], [-6.54, 7.51, 35.61], [-6.18, 6.42, 33.9], [-5.88, 0.37, 33.9], [-8.49, 8.07, 32.19], [-6.54, 7.51, 32.19], [-6.19, 6.42, 30.51], [-5.89, 0.36, 30.49], [-8.52, 8.06, 28.76], [-6.56, 7.52, 28.78], [-6.1, 6.14, 27.43], [-5.85, 0.3, 26.85], [-10.03, 2.3, 48.9], [-8.14, 1.91, 49.46], [-9.31, 5.32, 47.58], [-10.5, 3.67, 47.55], [-10.14, 2.57, 45.83], [-8.19, 2.01, 45.85], [-7.83, 0.93, 44.14], [-10.5, 3.66, 44.14], [-10.14, 2.58, 42.43], [-8.19, 2.02, 42.43], [-7.83, 0.93, 40.73], [-10.5, 3.66, 40.73], [-10.14, 2.58, 39.02], [-8.19, 2.02, 39.02], [-9.31, 5.32, 37.31], [-10.5, 3.66, 37.31], [-10.14, 2.58, 35.61], [-8.19, 2.02, 35.61], [-7.83, 0.93, 33.9], [-10.5, 3.66, 33.9], [-10.14, 2.58, 32.19], [-8.19, 2.02, 32.19], [-7.83, 0.92, 30.52], [-10.5, 3.67, 30.5], [-10.13, 2.56, 28.82], [-8.18, 2.04, 28.81], [-7.71, 0.69, 27.45], [-10.46, 3.53, 27.06], [-11.52, 6.7, 48.9], [-9.62, 6.31, 49.46], [-7.83, 0.92, 47.58], [-11.98, 8.07, 47.55], [-11.62, 6.97, 45.83], [-9.67, 6.41, 45.85], [-9.31, 5.32, 44.14], [-11.98, 8.06, 44.14], [-11.62, 6.97, 42.43], [-9.67, 6.41, 42.43], [-9.31, 5.32, 40.73], [-11.98, 8.06, 40.73], [-11.62, 6.97, 39.02], [-9.67, 6.41, 39.02], [-7.83, 0.93, 37.31], [-11.98, 8.06, 37.31], [-11.62, 6.97, 35.61], [-9.67, 6.41, 35.61], [-9.31, 5.32, 33.9], [-11.98, 8.06, 33.9], [-11.62, 6.97, 32.19], [-9.67, 6.41, 32.19], [-9.31, 5.33, 30.45], [-11.97, 8.04, 30.48], [-11.58, 6.92, 28.78], [-9.63, 6.36, 28.65], [-9.23, 5.23, 26.83], [-11.96, 7.99, 27.01], [-13.17, 1.2, 48.9], [-11.28, 0.81, 49.46], [-12.45, 4.22, 47.58], [-13.64, 2.57, 47.55], [-13.27, 1.47, 45.83], [-11.32, 0.91, 45.85], [-13.93, 8.62, 44.14], [-13.64, 2.56, 44.14], [-13.28, 1.48, 42.43], [-11.33, 0.92, 42.43], [-13.93, 8.62, 40.73], [-13.64, 2.56, 40.73], [-13.28, 1.48, 39.02], [-11.33, 0.92, 39.02], [-12.45, 4.22, 37.31], [-13.64, 2.56, 37.31], [-13.28, 1.48, 35.61], [-11.33, 0.92, 35.61], [-13.93, 8.62, 33.9], [-13.64, 2.56, 33.9], [-13.28, 1.48, 32.19], [-11.33, 0.92, 32.19], [-13.93, 8.6, 30.51], [-13.64, 2.56, 30.48], [-13.29, 1.47, 28.75], [-11.34, 0.94, 28.82], [-13.87, 8.39, 27.45], [-13.62, 2.47, 26.85], [-14.65, 5.6, 48.9], [-12.76, 5.21, 49.46], [-13.93, 8.61, 47.58], [-15.12, 6.97, 47.55], [-14.76, 5.87, 45.83], [-12.81, 5.31, 45.85], [-12.45, 4.22, 44.14], [-15.12, 6.96, 44.14], [-14.76, 5.87, 42.43], [-12.81, 5.31, 42.43], [-12.45, 4.22, 40.73], [-15.12, 6.96, 40.73], [-14.76, 5.87, 39.02], [-12.81, 5.31, 39.02], [-13.93, 8.62, 37.31], [-15.12, 6.96, 37.31], [-14.76, 5.87, 35.61], [-12.81, 5.31, 35.61], [-12.45, 4.22, 33.9], [-15.12, 6.96, 33.9], [-14.76, 5.87, 32.19], [-12.81, 5.31, 32.19], [-12.45, 4.22, 30.51], [-15.12, 6.96, 30.49], [-14.75, 5.89, 28.77], [-12.82, 5.3, 28.78], [-12.37, 3.94, 27.4], [-15.04, 6.88, 26.89]], "relaxed_positions_A": [[-7.29, 3.74, 6.54], [-6.09, 5.48, 7.59], [-14.21, 1.08, 7.33], [-5.99, 7.81, 7.34], [-8.11, 8.63, 7.39], [-7.39, 2.65, 7.7], [-8.26, 6.3, 7.77], [-3.75, 5.42, 8.13], [-6.21, 3.13, 8.75], [-1.72, 2.62, 8.7], [-2.46, 6.11, 8.84], [-1.85, 0.14, 9.02], [-4.22, 0.94, 9.14], [-9.67, 7.7, 9.26], [-3.92, 3.39, 9.54], [-2.1, 5.21, 10.14], [-5.68, 5.25, 10.18], [-7.49, 3.4, 10.9], [-6.06, 7.77, 11.04], [-0.67, 1.0, 11.06], [-5.44, 0.08, 11.09], [-5.89, 6.2, 11.46], [-5.29, 2.57, 11.51], [-2.82, 3.19, 11.78], [-7.14, 5.59, 12.32], [-4.66, 6.22, 12.57], [-4.1, 2.63, 12.62], [-4.57, 8.69, 12.97], [-9.31, 7.8, 12.99], [-3.9, 1.05, 13.03], [-2.47, 5.37, 13.19], [-4.34, 3.58, 13.89], [-7.84, 3.58, 13.93], [-5.97, 5.37, 14.63], [-0.39, 1.05, 14.8], [-5.81, 7.8, 14.84], [-8.07, 8.69, 14.85], [-7.6, 2.63, 15.2], [-8.17, 6.22, 15.26], [-3.64, 5.59, 15.51], [-6.34, 3.2, 16.07], [-1.8, 2.58, 16.32], [-2.37, 6.17, 16.37], [-1.9, 0.1, 16.72], [-4.17, 0.99, 16.74], [-9.58, 7.74, 16.78], [-4.0, 3.42, 16.94], [-2.13, 5.21, 17.64], [-5.64, 5.21, 17.68], [-7.51, 3.42, 18.38], [-6.07, 7.74, 18.55], [-0.66, 0.99, 18.59], [-5.41, 0.1, 18.6], [-5.88, 6.17, 18.95], [-5.31, 2.58, 19.01], [-2.83, 3.2, 19.26], [-7.17, 5.62, 19.8], [-4.68, 6.22, 20.07], [-4.09, 2.59, 20.12], [-4.56, 8.71, 20.47], [-9.32, 7.77, 20.53], [-3.91, 1.02, 20.52], [-2.5, 5.36, 20.65], [-4.29, 3.54, 21.4], [-7.85, 3.65, 21.4], [-6.03, 5.39, 22.05], [-14.28, 1.06, 22.26], [-5.79, 7.81, 22.4], [-8.11, 8.7, 22.5], [-7.56, 2.74, 22.71], [-8.23, 6.15, 23.04], [-3.78, 5.59, 22.91], [-6.25, 3.37, 23.44], [-1.81, 2.45, 23.61], [-2.49, 6.07, 23.83], [-1.84, 0.14, 24.14], [-4.02, 1.0, 24.14], [-9.82, 7.87, 24.08], [-3.91, 3.3, 24.14], [-2.32, 4.92, 24.92], [-14.3, 3.74, 6.54], [-13.11, 5.48, 7.59], [-7.19, 1.08, 7.33], [-13.0, 7.81, 7.34], [-15.13, 8.63, 7.39], [-14.4, 2.65, 7.7], [-15.27, 6.3, 7.77], [-10.76, 5.42, 8.13], [-13.22, 3.13, 8.75], [-8.73, 2.62, 8.7], [-9.47, 6.11, 8.84], [-8.86, 0.14, 9.02], [-11.23, 0.94, 9.14], [-2.66, 7.7, 9.26], [-10.93, 3.39, 9.54], [-9.12, 5.21, 10.14], [-12.69, 5.25, 10.18], [-14.5, 3.4, 10.9], [-13.08, 7.77, 11.04], [-7.68, 1.0, 11.06], [-12.45, 0.08, 11.09], [-12.9, 6.2, 11.46], [-12.31, 2.57, 11.51], [-9.83, 3.19, 11.78], [-14.15, 5.59, 12.32], [-11.68, 6.22, 12.57], [-11.11, 2.63, 12.62], [-11.58, 8.69, 12.97], [-16.33, 7.8, 12.99], [-10.91, 1.05, 13.03], [-9.48, 5.37, 13.19], [-11.35, 3.58, 13.89], [-14.85, 3.58, 13.93], [-12.98, 5.37, 14.63], [-7.41, 1.05, 14.8], [-12.82, 7.8, 14.84], [-15.08, 8.69, 14.85], [-14.61, 2.63, 15.2], [-15.18, 6.22, 15.26], [-10.65, 5.59, 15.51], [-13.35, 3.2, 16.07], [-8.82, 2.58, 16.32], [-9.38, 6.17, 16.37], [-8.91, 0.1, 16.72], [-11.18, 0.99, 16.74], [-16.59, 7.74, 16.78], [-11.01, 3.42, 16.94], [-9.14, 5.21, 17.64], [-12.65, 5.21, 17.68], [-14.52, 3.42, 18.38], [-13.09, 7.74, 18.55], [-7.67, 0.99, 18.59], [-12.42, 0.1, 18.6], [-12.89, 6.17, 18.95], [-12.32, 2.58, 19.01], [-9.84, 3.2, 19.26], [-14.17, 5.61, 19.8], [-11.68, 6.21, 20.07], [-11.1, 2.61, 20.12], [-11.56, 8.71, 20.48], [-16.35, 7.77, 20.46], [-10.92, 1.04, 20.56], [-9.48, 5.38, 20.74], [-11.29, 3.58, 21.4], [-14.82, 3.53, 21.3], [-13.05, 5.37, 22.03], [-7.37, 1.16, 22.26], [-12.77, 7.77, 22.39], [-15.15, 8.57, 22.45], [-14.56, 2.65, 22.62], [-15.27, 6.14, 22.72], [-10.74, 5.5, 23.23], [-13.32, 3.36, 23.42], [-8.82, 2.63, 23.75], [-9.54, 6.28, 24.02], [-8.89, 0.23, 24.1], [-11.08, 0.95, 24.1], [-2.72, 7.63, 24.25], [-11.08, 3.17, 24.05], [-9.48, 5.72, 25.56], [-2.27, 0.11, 48.97], [-3.34, 8.51, 49.52], [-1.55, 3.12, 47.64], [-2.74, 1.48, 47.61], [-2.38, 0.38, 45.89], [-3.39, 8.61, 45.91], [-3.03, 7.53, 44.2], [-2.74, 1.47, 44.2], [-2.38, 0.38, 42.5], [-3.39, 8.62, 42.5], [-3.03, 7.53, 40.79], [-2.74, 1.47, 40.79], [-2.38, 0.38, 39.08], [-3.39, 8.62, 39.08], [-1.55, 3.13, 37.38], [-2.74, 1.47, 37.38], [-2.38, 0.38, 35.67], [-3.39, 8.62, 35.67], [-3.03, 7.53, 33.96], [-2.74, 1.47, 33.96], [-2.38, 0.38, 32.26], [-3.39, 8.62, 32.26], [-3.02, 7.52, 30.57], [-2.73, 1.46, 30.55], [-2.37, 0.35, 28.86], [-3.38, 8.6, 28.83], [-2.9, 7.22, 27.45], [-2.7, 1.38, 27.02], [-3.76, 4.51, 48.97], [-1.86, 4.11, 49.52], [-3.03, 7.52, 47.64], [-4.22, 5.87, 47.61], [-3.86, 4.77, 45.89], [-1.91, 4.21, 45.91], [-1.55, 3.13, 44.2], [-4.22, 5.87, 44.2], [-3.86, 4.78, 42.5], [-1.91, 4.22, 42.5], [-1.55, 3.13, 40.79], [-4.22, 5.87, 40.79], [-3.86, 4.78, 39.08], [-1.91, 4.22, 39.08], [-3.03, 7.53, 37.38], [-4.22, 5.87, 37.38], [-3.86, 4.78, 35.67], [-1.91, 4.22, 35.67], [-1.55, 3.13, 33.96], [-4.22, 5.87, 33.96], [-3.86, 4.78, 32.26], [-1.91, 4.22, 32.26], [-1.55, 3.13, 30.57], [-4.22, 5.87, 30.54], [-3.86, 4.76, 28.84], [-1.91, 4.24, 28.85], [-1.44, 2.88, 27.48], [-4.2, 5.74, 26.96], [-6.89, 3.41, 48.97], [-5.0, 3.01, 49.52], [-6.17, 6.42, 47.64], [-7.36, 4.77, 47.61], [-6.99, 3.68, 45.89], [-5.04, 3.11, 45.91], [-4.69, 2.03, 44.2], [-7.36, 4.77, 44.2], [-7.0, 3.68, 42.5], [-5.05, 3.12, 42.5], [-4.69, 2.03, 40.79], [-7.36, 4.77, 40.79], [-7.0, 3.68, 39.08], [-5.05, 3.12, 39.08], [-6.17, 6.43, 37.38], [-7.36, 4.77, 37.38], [-7.0, 3.68, 35.67], [-5.05, 3.12, 35.67], [-4.69, 2.03, 33.96], [-7.36, 4.77, 33.96], [-7.0, 3.68, 32.26], [-5.05, 3.12, 32.26], [-4.68, 2.01, 30.58], [-7.36, 4.77, 30.54], [-6.98, 3.69, 28.84], [-5.05, 3.12, 28.88], [-4.62, 1.77, 27.5], [-7.23, 4.58, 26.94], [-8.37, 7.8, 48.97], [-6.48, 7.41, 49.52], [-4.69, 2.02, 47.64], [-5.88, 0.38, 47.61], [-8.48, 8.07, 45.89], [-6.53, 7.51, 45.91], [-6.17, 6.43, 44.2], [-5.87, 0.37, 44.2], [-8.48, 8.08, 42.5], [-6.53, 7.52, 42.5], [-6.17, 6.43, 40.79], [-5.87, 0.37, 40.79], [-8.48, 8.08, 39.08], [-6.53, 7.52, 39.08], [-4.69, 2.03, 37.38], [-5.87, 0.37, 37.38], [-8.48, 8.08, 35.67], [-6.53, 7.52, 35.67], [-6.17, 6.43, 33.96], [-5.87, 0.37, 33.96], [-8.48, 8.08, 32.26], [-6.53, 7.52, 32.26], [-6.17, 6.42, 30.57], [-5.88, 0.36, 30.54], [-8.51, 8.07, 28.83], [-6.56, 7.52, 28.85], [-6.09, 6.13, 27.51], [-5.81, 0.27, 26.9], [-10.03, 2.31, 48.97], [-8.13, 1.91, 49.52], [-9.3, 5.32, 47.64], [-10.49, 3.67, 47.61], [-10.13, 2.58, 45.89], [-8.18, 2.01, 45.91], [-7.82, 0.93, 44.2], [-10.49, 3.67, 44.2], [-10.13, 2.58, 42.5], [-8.18, 2.02, 42.5], [-7.82, 0.93, 40.79], [-10.49, 3.67, 40.79], [-10.13, 2.58, 39.08], [-8.18, 2.02, 39.08], [-9.3, 5.33, 37.38], [-10.49, 3.67, 37.38], [-10.13, 2.58, 35.67], [-8.18, 2.02, 35.67], [-7.82, 0.93, 33.96], [-10.49, 3.67, 33.96], [-10.13, 2.58, 32.26], [-8.18, 2.02, 32.26], [-7.82, 0.92, 30.58], [-10.48, 3.68, 30.55], [-10.12, 2.56, 28.88], [-8.16, 2.04, 28.88], [-7.68, 0.67, 27.52], [-10.43, 3.5, 27.06], [-11.51, 6.7, 48.97], [-9.61, 6.31, 49.52], [-7.82, 0.92, 47.64], [-11.97, 8.07, 47.61], [-11.61, 6.97, 45.89], [-9.66, 6.41, 45.91], [-9.3, 5.33, 44.2], [-11.97, 8.07, 44.2], [-11.61, 6.98, 42.5], [-9.66, 6.42, 42.5], [-9.3, 5.33, 40.79], [-11.97, 8.07, 40.79], [-11.61, 6.98, 39.08], [-9.66, 6.42, 39.08], [-7.82, 0.93, 37.38], [-11.97, 8.07, 37.38], [-11.61, 6.98, 35.67], [-9.66, 6.42, 35.67], [-9.3, 5.33, 33.96], [-11.97, 8.07, 33.96], [-11.61, 6.98, 32.26], [-9.66, 6.42, 32.26], [-9.3, 5.34, 30.51], [-11.96, 8.05, 30.54], [-11.57, 6.92, 28.84], [-9.62, 6.36, 28.7], [-9.22, 5.21, 26.85], [-11.94, 7.97, 27.04], [-13.16, 1.21, 48.97], [-11.27, 0.81, 49.52], [-12.44, 4.22, 47.64], [-13.63, 2.58, 47.61], [-13.27, 1.48, 45.89], [-11.32, 0.92, 45.91], [-13.92, 8.63, 44.2], [-13.63, 2.57, 44.2], [-13.27, 1.48, 42.5], [-11.32, 0.92, 42.5], [-13.92, 8.63, 40.79], [-13.63, 2.57, 40.79], [-13.27, 1.48, 39.08], [-11.32, 0.92, 39.08], [-12.44, 4.23, 37.38], [-13.63, 2.57, 37.38], [-13.27, 1.48, 35.67], [-11.32, 0.92, 35.67], [-13.92, 8.63, 33.96], [-13.63, 2.57, 33.96], [-13.27, 1.48, 32.26], [-11.32, 0.92, 32.26], [-13.91, 8.61, 30.58], [-13.63, 2.57, 30.54], [-13.27, 1.48, 28.83], [-11.33, 0.94, 28.89], [-13.85, 8.37, 27.53], [-13.6, 2.45, 26.9], [-14.64, 5.61, 48.97], [-12.75, 5.21, 49.52], [-13.92, 8.62, 47.64], [-15.11, 6.97, 47.61], [-14.75, 5.87, 45.89], [-12.8, 5.31, 45.91], [-12.44, 4.23, 44.2], [-15.11, 6.97, 44.2], [-14.75, 5.88, 42.5], [-12.8, 5.32, 42.5], [-12.44, 4.23, 40.79], [-15.11, 6.97, 40.79], [-14.75, 5.88, 39.08], [-12.8, 5.32, 39.08], [-13.92, 8.63, 37.38], [-15.11, 6.97, 37.38], [-14.75, 5.88, 35.67], [-12.8, 5.32, 35.67], [-12.44, 4.23, 33.96], [-15.11, 6.97, 33.96], [-14.75, 5.88, 32.26], [-12.8, 5.32, 32.26], [-12.43, 4.22, 30.57], [-15.1, 6.96, 30.54], [-14.73, 5.89, 28.82], [-12.8, 5.3, 28.85], [-12.34, 3.92, 27.48], [-15.02, 6.86, 26.91]], "largest_force_eV_per_A": 0.034}, "notes_on_the_results": {"warnings": ["Alone, the slab of BAs has states deep in its gap, as a face that isn't fully reconstructed does. Its bare levels, the dipole and the work may therefore be far from a real surface's, and so may the line-up where the crystals hardly bond."]}, "run_times": ["structure search with the learned potential PET-MAD and D3 (384 atoms): 1,561 s on 16 vCPUs (AMD EPYC).", "r²SCAN+rVV10 potentials and edges of a bulk crystal in our DFT code, 2 runs (2 to 32 atoms): 4 to 19 s each on 16 vCPUs (AMD EPYC, Intel Xeon).", "HSE06 band edges of a bulk crystal in our DFT code (32 atoms): 12 s on 60 vCPUs (AMD EPYC).", "HSE06 band edges of a bulk crystal in our DFT code (2 atoms): 8 s on 16 vCPUs (Intel Xeon).", "r²SCAN+rVV10 relaxation of a slab in our DFT code, 3 runs (160 to 384 atoms): 125 to 2,636 s each on 16 vCPUs (AMD EPYC, Intel Xeon).", "r²SCAN+rVV10 single point of a slab in our DFT code (384 atoms): 491 s on 60 vCPUs (Intel Xeon).", "r²SCAN+rVV10 single point of a slab in our DFT code, 2 runs (160 to 224 atoms): 175 to 374 s each on 16 vCPUs (AMD EPYC, Intel Xeon)."]}